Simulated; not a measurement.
{"formula": "Sr3Bi2", "space_group": "R-3", "property": "Seebeck coefficient against doping and temperature", "of": {"carriers": "holes"}, "method": {"name": "Boltzmann equation at a constant relaxation time, on HSE06's bands with spin–orbit coupling, as our own script fitted them to its levels and r²SCAN's", "program": "The DFT code and BoltzTraP2 26.3.1", "known_error": "In our tests on 16 doped crystals with gaps under 1 eV in r²SCAN, it missed 66 measured coefficients by 20 μV/K in the median, and nine in ten by under 70."}, "notes": ["BoltzTraP2 interpolated the bands from 185 k-points that symmetry leaves distinct, and misses further points near the edges by about 2 meV.", "The undoped values hang on the gap, and the coefficient above all on the assumption that electrons and holes have the same relaxation time. At 300 K they hold only for a perfect crystal, since a real one's defects can outnumber so few carriers.", "Each mass is that of one parabolic band with as many holes and the same conductivity or Seebeck coefficient. Those are of the holes alone, and count the undoped crystal's own among them.", "The values without an axis are for grains of all orientations side by side.", "While one sign of carrier conducts, the coefficient depends on how the relaxation time changes with energy, and not on its length. The second set of values has scattering in proportion to the density of states, which in doped crystals missed measurements by more, nearly always falling short, and sometimes had the wrong sign.", "The highest power factor is sought among the dopings of 10¹⁷ to 10²¹ per cm³ that give the coefficient the carriers' own sign, and leave the Fermi level within 0.5 eV of the gap.", "Doping only moves the Fermi level in the static crystal's bands, which is crude at 10²¹ per cm³. Phonon drag and polarons are left out, and whether the crystal can be so doped or so heated isn't calculated.", "The remaining notes are on the crystal's structure and ground state.", "The ground state's two gaps alone don't show whether spin–orbit coupling has inverted the bands."], "caution": "Some of these results are doubtful; see the notes after them.", "values": {"net_doping_per_cm3": [1e+18, 1e+19, 1e+20, 1e+21], "seebeck_coefficient_microvolt_per_K": {"300 K": [374, 186, 45, null], "600 K": [133, 233, 89, null], "900 K": [94, 159, 125, null]}, "seebeck_coefficient_with_scattering_by_density_of_states_microvolt_per_K": {"300 K": [349, 163, 17, null], "600 K": [74, 193, 46, null], "900 K": [59, 113, 71, null]}, "seebeck_coefficient_by_axis_microvolt_per_K": {"a": {"300 K": [366, 182, 51, null], "600 K": [19, 217, 97, null], "900 K": [-17, 84, 131, null]}, "c": {"300 K": [378, 188, 41, null], "600 K": [216, 241, 85, null], "900 K": [186, 210, 122, null]}}, "conductivity_over_relaxation_time_1e18_per_ohm_m_s": {"300 K": [0.14, 1.3, 9.0, null], "600 K": [0.44, 1.2, 8.3, null], "900 K": [1.4, 1.7, 7.4, null]}, "conductivity_over_relaxation_time_by_axis_1e18_per_ohm_m_s": {"a": {"300 K": [0.072, 0.67, 4.6, null], "600 K": [0.28, 0.6, 4.4, null], "900 K": [0.94, 1.0, 4.0, null]}, "c": {"300 K": [0.28, 2.6, 18, null], "600 K": [0.77, 2.3, 16, null], "900 K": [2.2, 3.0, 14, null]}}, "undoped_seebeck_coefficient_microvolt_per_K": {"300 K": 118, "600 K": 74, "900 K": 84}, "undoped_seebeck_coefficient_with_scattering_by_density_of_states_microvolt_per_K": {"300 K": 14, "600 K": 19, "900 K": 52}, "undoped_seebeck_coefficient_by_axis_microvolt_per_K": {"a": {"300 K": 1, "600 K": -50, "900 K": -29}, "c": {"300 K": 198, "600 K": 175, "900 K": 181}}, "undoped_conductivity_over_relaxation_time_1e18_per_ohm_m_s": {"300 K": 0.02, "600 K": 0.41, "900 K": 1.4}, "undoped_conductivity_over_relaxation_time_by_axis_1e18_per_ohm_m_s": {"a": {"300 K": 0.012, "600 K": 0.28, "900 K": 0.94}, "c": {"300 K": 0.036, "600 K": 0.68, "900 K": 2.2}}, "undoped_carriers_of_each_sign_per_cm3": {"300 K": 8.6e+16, "600 K": 2.2e+18, "900 K": 9.6e+18}, "fermi_level_below_the_valence_band_top_eV": {"300 K": [-0.06, 0.01, 0.16, null], "600 K": [-0.12, -0.04, 0.14, null], "900 K": [-0.12, -0.08, 0.11, null]}, "conductivity_mass_in_electron_masses": {"300 K": [0.2, 0.21, 0.31, null], "600 K": [0.25, 0.26, 0.34, null], "900 K": [0.31, 0.32, 0.38, null]}, "seebeck_mass_in_electron_masses": {"300 K": [0.41, 0.39, 0.32, null], "600 K": [0.37, 0.36, 0.34, null], "900 K": [0.36, 0.36, 0.35, null]}, "highest_power_factor_over_relaxation_time_1e10_W_per_m_K2_s": {"300 K": 4.6, "600 K": 8.5, "900 K": 12}, "doping_at_that_power_factor_per_cm3": {"300 K": 1e+19, "600 K": 3e+19, "900 K": 7e+19}, "seebeck_coefficient_at_that_power_factor_microvolt_per_K": {"300 K": 170, "600 K": 160, "900 K": 143}, "gap_of_these_bands_eV": 0.25}, "structure": {"cell": {"a": 9.886, "c": 21.114}, "sites": [["Sr", "3a", 0, 0, 0], ["Sr", "6c", 0, 0, 0.1802], ["Sr", "18f", 0.0061, 0.2854, 0.4106], ["Bi", "18f", 0.0122, 0.3769, 0.58]], "relaxed_in": "r²SCAN+rVV10", "starting_structure": "a guess, made by putting other elements into another crystal's structure, and relaxing or resizing it with learned potentials"}, "ground_state": {"method": "r²SCAN+rVV10", "program": "dft", "energy_above_hull_meV_per_atom": 0, "magnetic_order": "none"}, "notes_on_the_results": {"notes": ["The bands are r²SCAN's, corrected by a fit to HSE06's own levels at 33 k-points. Near the edges the fit misses a point that is left out of it by about 3 meV, on average.", "The bands have a gap of 0.25 eV, against a gap of 0.19 eV in r²SCAN with spin–orbit coupling. HSE06 was made self-consistent on a thin k-mesh, which can widen a narrow gap by about 0.05 eV.", "Within 0.3 eV of their top, the valence bands have maxima at a point near k = (0.13, 0, 0) (one valley). Here k is in the reciprocal axes of the conventional cell. Valleys with a barrier of under 15 meV between them count as one.", "If the real crystal has a gap, even HSE06 may leave it too narrow or closed, since the structure was relaxed without one, which can move the bonds that set it.", "The undoped crystal's own electrons and holes change the coefficient by 10 μV/K or more up to 10¹⁹ per cm³ at 600 K and up to 10¹⁹ at 900 K, and the second set's often at heavier doping and lower temperature too. Those values hang on the gap, and on giving electrons and holes the same relaxation time.", "A null Seebeck coefficient at one doping is where the Fermi level would lie over 0.5 eV beyond the gap, which wasn't calculated.", "The remaining notes are on the crystal's structure and ground state.", "The ground state's bands, in r²SCAN+rVV10, touch or overlap only slightly, and that functional can close a real gap."]}, "run_times": {"this_property": ["r²SCAN single point (15 atoms, 3×3×3 k-mesh): 17 s on 4 vCPUs (Intel Xeon).", "r²SCAN single point (15 atoms, 162 k-points): 16 s on 16 vCPUs (Intel Xeon).", "r²SCAN single point with band energies, 3 runs (15 atoms, 80 k-points): from 8 s (bands at 3 k-points) to 34 s (bands at 90 k-points) on 16 vCPUs (Intel Xeon), summing to 57 s.", "r²SCAN+SOC single point with band energies, 7 runs (15 atoms, 98 k-points): from 24 s (bands at 10 k-points) to 3.4 min (bands at 76 k-points) on 16 vCPUs, summing to 10 min.", "Gaussian-process model of a hybrid's correction to the bands, 3 runs: 1 s each on 4 vCPUs (AMD EPYC), summing to 3 s.", "HSE06+SOC single point with band energies, 4 runs (15 atoms, 9 k-points, light settings): from 3.9 min to 5.4 min (both of those: bands at 6 k-points) on 32 vCPUs (Intel Xeon), summing to 19 min.", "BoltzTraP2, band interpolation and Boltzmann transport (15 atoms, 7 bands, 185 irreducible k-points): 4 s on 4 vCPUs (AMD EPYC).", "BoltzTraP2, band interpolation and search for valleys (15 atoms, 7 bands, 185 irreducible k-points): 3 s on 4 vCPUs (AMD EPYC).", "Together these used 13 vCPU-hours."]}}